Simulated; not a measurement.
{"material": "P4₂/n Nb₃Si(100) on Ia-3 In₂O₃(100)", "family": "metals on semiconductors and insulators", "design": {"substrate": "In2O3", "film": "Nb3Si", "fit": 1}, "method": "One abrupt interface between two stoichiometric slabs in vacuum, at 0 K, with the film strained to the substrate. Indices are on the axes of each space group's standard setting. Each crystal was relaxed beforehand in r²SCAN+rVV10 in VASP. The learned potential PET-MAD ranked its faces and endings, and with D3 chose the arrangement, and but for magnetic metals and some other magnets set the film's thinning and inner displacements and each slab's far face, which DFT holds as they are. r²SCAN+rVV10 in our DFT code (PAW, 480 eV, dipole correction) relaxed up to 6 Å on each side of the interface, and the same atoms of each slab alone, for up to three pairs of endings. The values are those of the pair with the highest work of separation less the cost of its two cuts, which is the potential's less what the bare slabs gain in DFT. That pair's bare substrate is then looked up in a table, made once beforehand, of the slabs that this library's calculations relaxed for the same cut of that face. The lowest in the same cell and on the same k-mesh is taken, unless one on another mesh, or in a smaller cell that tiles this one, is clearly lower. Any with more paired anions is passed over. The table's slab is run as it stands, in this cell and on this k-mesh, and here it's 0.41 J/m² lower than the search's own. So the work of separation, the substrate's bare levels and the dipole are that slab's. The bare film is the search's own, and may not be its lowest. The field that carries the joined cell's band edges to the interface is still fitted with the search's own slab. Band edges are those of the unstrained bulk crystals in HSE06, plus any spin–orbit shift, lined up by the atoms' potentials in each slab's middle, and followed to the interface along any field there. The spin–orbit shifts of In₂O₃ are from r²SCAN in VASP.", "check_against_measurements": {"summary": "The barriers were compared with published measurements on 249 pairs, whatever face was measured and with a pair's two barriers related by its measured gap, and were 0.45 eV off for electrons and 0.53 for holes (root mean square), with the largest misses on wide gaps. Their differences between two substrates under one metal beat predicting none, though for electrons only narrowly without the gaps of over 5 eV, but those between two metals on one substrate didn't: they were 0.44 eV off against 0.38, though 70% of those measured at 0.2 eV or more had the right sign. The works were compared with those of 62 pairs, mostly from liquid drops on ceramics or glass and then raised by 28% (the median by which the solid metals' calculated surface energies exceed their liquids' measured surface tensions), and were 0.76 J/m² too high on average, most of all on nitrides, SiC and diamond, and their differences were worse than predicting none (1.04 against 0.54 J/m²). The dipole is unchecked. Where two metals' barriers were calculated to differ by 0.65 eV or more, the measured difference was typically a third of that, so a ranking of metals is the calculation's, and may not hold in real contacts. The 25 electron barriers that were calculated at 0.6 eV or less, with 1.5 eV or more for holes, were 0.5 eV too low on average. About a fifth of the library was added after this comparison: most of its magnets, ordered alloys and semimetals, every crystal of over 24 atoms, and those with Pr, Nd or a noble gas. Eleven electron barriers with those metals, seven of them Cr's, were then 0.77 eV off, or 0.43 without Cr on BN, which was 2.2 eV too low. Three more were stopped unfinished.", "properties": {"electron barrier": {"bar": "missed, with an error in a change of substrate of 0.63 eV, against a bar of 0.40 and 1.31 for predicting no change", "least_change_taken_as_resolved": "0.65 eV"}, "hole barrier": {"bar": "missed, with an error in a change of substrate of 0.80 eV, against a bar of 0.40 and 1.71 for predicting no change", "least_change_taken_as_resolved": "0.8 eV"}}, "failed": {"a barrier's change between two metals on one substrate": "an error of 0.44 eV, against a bar of 0.40 and 0.38 for predicting no change", "work of separation": "an error in a change of 1.04 J/m², against a bar of 0.45 and 0.54 for predicting no change"}}, "known_limit": "Against measurements of liquid metals on crystals with a gap, this method's works of separation did worse than predicting no change. They are those of ideal, clean faces, and can be many times the measured ones, above all on diamond, SiC and nitrides.", "warnings": ["Only those faces of In₂O₃ that have small cells were tried, so it may have one of lower energy.", "Only those faces of Nb₃Si that have small cells were tried, so it may have one of lower energy.", "Nothing tests how far the two crystals would react in time, or whether this interface could be grown. Other faces, endings or oxygen contents can give very different values."], "caution": "Some of these results are doubtful; see the notes after them.", "substrate": {"formula": "In2O3", "space_group": "Ia-3", "lattice_lengths_A": [10.15, 10.15, 10.15], "face": "(100)", "cells_in_the_ending": 1, "outer_planes_before_relaxing": "O, In₂ at 1.2 Å, In₂ at 1.5 Å, O₇ at 2.4 Å (the cut goes through a plane of O₈, and leaves it partly filled, with O)", "on_the_relaxed_bare_face": "each element's outermost atom lies at a depth of 0.0 Å for O and 1.2 Å for In", "hse06_gap_eV": 2.6, "r2scan_rvv10_gap_without_spin_orbit_coupling_eV": 1.61, "spin_orbit_coupling_included": true, "bare_ionisation_energy_eV": 8.23, "bare_electron_affinity_eV": 5.63}, "film": {"formula": "Nb3Si", "space_group": "P4_2/n", "lattice_lengths_A": [10.206, 10.206, 5.192], "face": "(100)", "cells_in_the_ending": 1, "outer_planes_before_relaxing": "Nb, Nb₂Si at 0.6 Å, Nb₂Si at 1.5 Å, Nb at 2.1 Å", "on_the_relaxed_bare_face": "each element's outermost atom lies at a depth of 0.0 Å for Nb and 0.3 Å for Si", "note": "The lattice lengths are the unstrained crystal's, and the bare levels the strained film's.", "bare_work_function_eV": 3.78}, "fit": "2 cells of Nb₃Si(100) on 1 of In₂O₃(100), with [001] along [001], in 103.0 Å² and 256 atoms; the film is strained by −0.5% and −2.2% in the plane and +1.5% along its normal", "values": {"electron_barrier_eV": -0.67, "hole_barrier_eV": 3.27, "work_of_separation_J_per_m2": 3.06, "shortest_distance_across_A": 1.71, "interface_dipole_eV": -1.18}, "standard_errors": {"electron_barrier_eV": 0.67, "hole_barrier_eV": 0.67, "work_of_separation_J_per_m2": 0.03, "shortest_distance_across_A": 0.09, "interface_dipole_eV": 0.67}, "definitions": {"electron_barrier_eV": "The substrate's conduction edge less the Fermi level.", "hole_barrier_eV": "The Fermi level less the substrate's valence edge.", "work_of_separation_J_per_m2": "The energy to part the interface into two relaxed slabs, with the film still strained.", "shortest_distance_across_A": "The shortest distance between an atom of the substrate and one of the film.", "interface_dipole_eV": "How far joining raises the film's levels against the substrate's, from where a common vacuum level puts them.", "standard_errors": "Rough allowances for tied endings or joined cells, a field in a slab, charge in r²SCAN's bands or a semimetal's gap on the k-mesh. They aren't statistical, and leave out the method's own error."}, "search": ["the learned potential PET-MAD, with D3's dispersion, relaxed 108 placings of 6 pairs of endings, and has a work of separation of 3.61 J/m² for this one, against its own bare slabs", "In₂O₃ ends, before relaxing and in one cell of its face, in O, In₂ at 1.2 Å, In₂ at 1.5 Å, O₇ at 2.4 Å (the cut goes through a plane of O₈, and leaves it partly filled, with O)", "Nb₃Si ends, before relaxing and in one cell of its face, in Nb, Nb₂Si at 0.6 Å, Nb₂Si at 1.5 Å, Nb at 2.1 Å"], "other_endings": ["with Nb₃Si ending in Nb₂, NbSi at 0.8 Å, NbSi at 1.2 Å, Nb₂ at 1.9 Å, the search's own cells rank 0.04 J/m² behind in the same DFT, and that pair was taken no further", "with Nb₃Si ending in NbSi, Nb at 0.6 Å, Nb₂ at 1.2 Å, NbSi at 1.9 Å (the cut goes through a plane of Nb₂Si, and leaves it partly filled, with NbSi), the search's own cells rank 0.41 J/m² behind in the same DFT, and that pair was taken no further", "another pair of endings ties with the first, in this ranking or in the potential's alone, so its values could have come first"], "bonding": "shortest distance across 1.71 Å (Si–O, the film's atom first); contacts within 1.17 times their covalent radii and 0.7 Å of both atoms' shortest: Si–O 1.0 per nm² at 1.71 Å, Nb–O 10.7 per nm² at 1.87–2.61 Å, Nb–In 7.8 per nm² at 2.74–3.43 Å, Si–In 1.0 per nm² at 2.86 Å", "structure": {"cell_A": [[10.15, 0.0, 0.0], [0.0, 10.15, 0.0], [0.0, 0.0, 50.4]], "symbols": "O In In In In O O O O O O O O O O O In In In In In In In In O O O O O O O O O O O O In In In In In In In In O O O O O O O O O O O O In In In In In In In In O O O O O O O O O O O O In In In In In In In In O O O O O O O O O O O O In In In In In In In In O O O O O O O O O O O O In In In In In In In In O O O O O O O O O O O O In In In In In In In In O O O O O O O O O O O In In In In O Nb Nb Si Nb Nb Si Nb Nb Nb Nb Si Nb Nb Si Nb Nb Nb Nb Si Nb Nb Si Nb Nb Nb Nb Si Nb Nb Si Nb Nb Nb Nb Si Nb Nb Si Nb Nb Nb Nb Si Nb Nb Si Nb Nb Nb Nb Si Nb Nb Si Nb Nb Nb Nb Si Nb Nb Si Nb Nb Nb Nb Si Nb Nb Si Nb Nb Nb Nb Si Nb Nb Si Nb Nb Nb Nb Si Nb Nb Si Nb Nb Nb Nb Si Nb Nb Si Nb Nb", "substrate_atoms": 160, "positions_from_the_learned_potential_A": [[9.06, 6.18, 6.9], [4.91, 7.55, 8.43], [9.81, 7.58, 8.11], [2.46, 0.05, 8.64], [8.01, 5.12, 8.32], [1.59, 8.31, 8.56], [9.25, 3.57, 9.12], [6.76, 7.0, 8.66], [3.76, 1.6, 9.01], [3.71, 6.11, 9.21], [8.89, 9.05, 9.2], [6.85, 0.97, 9.2], [6.5, 4.15, 9.39], [1.1, 1.17, 9.65], [9.12, 6.37, 9.78], [4.01, 9.01, 9.51], [7.69, 7.78, 10.51], [7.72, 2.53, 10.23], [2.57, 2.4, 10.57], [2.56, 7.49, 10.46], [5.23, 0.53, 10.34], [10.04, 4.73, 10.65], [10.08, 9.92, 10.63], [5.19, 5.23, 10.54], [9.01, 1.28, 11.52], [3.97, 3.8, 11.45], [6.16, 8.99, 11.42], [1.17, 6.22, 11.47], [3.58, 1.02, 11.82], [1.59, 8.98, 11.71], [6.66, 6.25, 11.76], [8.54, 3.94, 11.89], [3.91, 6.59, 11.91], [6.3, 1.67, 11.89], [8.94, 8.68, 12.04], [1.24, 3.5, 11.82], [2.58, 5.07, 12.7], [7.54, 0.09, 12.69], [9.78, 2.54, 13.04], [0.34, 7.61, 13.03], [5.43, 7.64, 12.99], [4.77, 2.49, 13.04], [7.59, 5.09, 13.36], [2.55, 10.12, 13.35], [6.28, 3.51, 14.12], [3.87, 8.58, 14.12], [1.2, 1.57, 14.12], [8.95, 6.64, 14.12], [6.64, 9.04, 14.21], [8.58, 1.11, 14.21], [3.51, 3.96, 14.21], [1.57, 6.19, 14.21], [1.11, 8.95, 14.58], [6.19, 6.28, 14.58], [3.96, 1.2, 14.58], [9.04, 3.87, 14.58], [2.54, 2.54, 15.55], [2.54, 7.61, 15.55], [7.61, 7.61, 15.55], [7.61, 2.54, 15.55], [0.0, 5.42, 15.55], [5.08, 9.81, 15.55], [5.08, 4.73, 15.55], [0.0, 0.34, 15.55], [3.96, 6.28, 16.52], [9.04, 8.95, 16.52], [1.11, 3.87, 16.52], [6.19, 1.2, 16.52], [8.58, 6.19, 16.89], [6.64, 3.96, 16.89], [1.57, 1.11, 16.89], [3.51, 9.04, 16.89], [8.95, 1.57, 16.98], [1.2, 6.64, 16.98], [3.87, 3.51, 16.98], [6.28, 8.58, 16.98], [7.61, 0.0, 17.75], [2.54, 5.08, 17.75], [4.73, 7.61, 18.09], [5.42, 2.54, 18.09], [0.34, 2.54, 18.09], [9.81, 7.61, 18.09], [2.54, 0.0, 18.43], [7.61, 5.08, 18.43], [1.2, 8.58, 19.2], [8.95, 3.51, 19.2], [6.28, 6.64, 19.2], [3.87, 1.57, 19.2], [1.57, 3.96, 19.29], [3.51, 6.19, 19.29], [8.58, 9.04, 19.29], [6.64, 1.11, 19.29], [6.19, 3.87, 19.66], [1.11, 1.2, 19.66], [9.04, 6.28, 19.66], [3.96, 8.95, 19.66], [7.61, 7.61, 20.63], [7.61, 2.54, 20.63], [2.54, 2.54, 20.63], [2.54, 7.61, 20.63], [5.08, 0.34, 20.63], [0.0, 4.73, 20.63], [0.0, 9.81, 20.63], [5.08, 5.42, 20.63], [9.04, 1.2, 21.6], [3.96, 3.87, 21.6], [6.19, 8.95, 21.6], [1.11, 6.28, 21.6], [3.51, 1.11, 21.96], [1.57, 9.04, 21.96], [6.64, 6.19, 21.96], [8.58, 3.96, 21.96], [3.87, 6.64, 22.05], [6.28, 1.57, 22.05], [8.95, 8.58, 22.05], [1.2, 3.51, 22.05], [2.54, 5.09, 22.79], [7.62, 0.01, 22.76], [9.84, 2.5, 23.13], [0.32, 7.61, 23.16], [5.39, 7.64, 23.08], [4.74, 2.57, 23.13], [7.62, 5.07, 23.47], [2.48, 0.05, 23.45], [6.31, 3.54, 24.36], [3.81, 8.62, 24.22], [1.18, 1.57, 24.37], [8.96, 6.58, 24.43], [6.62, 9.08, 24.3], [8.65, 1.03, 24.34], [3.5, 4.01, 24.33], [1.57, 6.24, 24.43], [1.06, 8.95, 24.81], [6.17, 6.31, 24.61], [3.92, 1.24, 24.65], [9.08, 3.84, 24.76], [2.57, 2.55, 25.68], [2.56, 7.72, 25.68], [7.52, 7.62, 25.58], [7.68, 2.45, 25.57], [0.12, 5.31, 25.68], [5.0, 9.86, 25.54], [5.06, 4.85, 25.62], [0.0, 0.31, 25.81], [3.83, 6.38, 26.61], [8.89, 8.81, 26.73], [1.34, 3.96, 26.79], [6.19, 1.25, 26.44], [6.49, 4.94, 27.27], [1.66, 1.16, 27.17], [3.46, 9.26, 27.12], [8.92, 1.58, 27.09], [0.0, 6.37, 27.5], [4.16, 3.35, 26.92], [5.95, 8.39, 26.82], [7.24, 9.93, 27.7], [3.11, 4.87, 28.01], [5.39, 2.19, 28.29], [0.29, 2.55, 28.26], [2.99, 2.39, 29.36], [8.23, 7.1, 43.5], [5.74, 9.11, 43.41], [4.68, 5.05, 43.12], [7.24, 4.54, 42.91], [6.92, 1.58, 42.49], [4.37, 0.98, 42.63], [5.73, 7.16, 41.88], [8.27, 8.94, 41.8], [4.69, 3.16, 41.37], [8.36, 5.92, 40.81], [7.27, 3.33, 40.67], [5.8, 10.09, 40.6], [3.38, 1.09, 39.84], [7.03, 7.88, 39.75], [5.91, 5.22, 39.61], [4.51, 7.99, 39.13], [6.0, 2.2, 38.65], [3.47, 4.03, 38.53], [4.72, 0.07, 37.9], [7.22, 9.59, 37.77], [7.22, 6.67, 37.51], [4.72, 6.05, 37.37], [3.47, 2.08, 36.75], [6.01, 3.91, 36.65], [4.52, 8.28, 36.13], [5.93, 0.89, 35.67], [7.03, 8.37, 35.5], [3.39, 5.02, 35.43], [5.82, 6.17, 34.66], [7.25, 2.81, 34.6], [8.36, 0.15, 34.43], [4.69, 2.92, 33.94], [8.29, 7.27, 33.45], [5.74, 9.13, 33.36], [4.52, 5.13, 32.68], [7.08, 4.52, 32.62], [7.03, 1.63, 32.3], [4.48, 0.98, 32.21], [5.7, 7.18, 31.58], [8.28, 8.99, 31.52], [4.63, 3.18, 30.89], [8.36, 5.96, 30.59], [7.26, 3.41, 30.27], [5.72, 10.03, 30.24], [2.9, 0.39, 28.71], [7.01, 7.8, 29.49], [6.04, 5.35, 29.04], [4.59, 7.97, 28.49], [3.16, 7.1, 43.5], [0.67, 9.11, 43.41], [9.75, 5.05, 43.12], [2.17, 4.54, 42.91], [1.85, 1.58, 42.49], [9.44, 0.98, 42.63], [0.66, 7.16, 41.88], [3.2, 8.94, 41.8], [9.77, 3.16, 41.37], [3.28, 5.92, 40.81], [2.19, 3.33, 40.67], [0.72, 10.09, 40.6], [8.45, 1.09, 39.84], [1.95, 7.88, 39.75], [0.84, 5.22, 39.61], [9.59, 7.99, 39.13], [0.93, 2.2, 38.65], [8.55, 4.03, 38.53], [9.79, 0.07, 37.9], [2.15, 9.59, 37.77], [2.15, 6.67, 37.51], [9.79, 6.05, 37.37], [8.55, 2.08, 36.75], [0.93, 3.91, 36.65], [9.59, 8.28, 36.13], [0.86, 0.89, 35.67], [1.96, 8.37, 35.5], [8.47, 5.02, 35.43], [0.74, 6.17, 34.66], [2.18, 2.81, 34.6], [3.28, 0.15, 34.43], [9.77, 2.93, 33.97], [3.23, 7.28, 33.44], [0.68, 9.09, 33.34], [9.61, 5.15, 32.73], [2.02, 4.52, 32.62], [1.98, 1.59, 32.32], [9.57, 0.99, 32.26], [0.71, 7.21, 31.57], [3.22, 9.02, 31.34], [9.73, 3.21, 30.95], [3.28, 6.05, 30.52], [2.07, 3.49, 30.31], [0.71, 9.99, 30.34], [8.41, 0.97, 29.84], [1.94, 7.92, 29.23], [0.62, 5.53, 29.3], [9.51, 8.0, 28.67]], "relaxed_positions_A": [[9.06, 6.18, 6.9], [4.91, 7.55, 8.43], [9.81, 7.58, 8.11], [2.46, 0.05, 8.64], [8.01, 5.12, 8.32], [1.59, 8.31, 8.56], [9.25, 3.57, 9.12], [6.76, 7.0, 8.66], [3.76, 1.6, 9.01], [3.71, 6.11, 9.21], [8.89, 9.05, 9.2], [6.85, 0.97, 9.2], [6.5, 4.15, 9.39], [1.1, 1.17, 9.65], [9.12, 6.37, 9.78], [4.01, 9.01, 9.51], [7.69, 7.78, 10.51], [7.72, 2.53, 10.23], [2.57, 2.4, 10.57], [2.56, 7.49, 10.46], [5.23, 0.53, 10.34], [10.04, 4.73, 10.65], [10.08, 9.92, 10.63], [5.19, 5.23, 10.54], [9.01, 1.28, 11.52], [3.97, 3.8, 11.45], [6.16, 8.99, 11.42], [1.17, 6.22, 11.47], [3.58, 1.02, 11.82], [1.59, 8.98, 11.71], [6.66, 6.25, 11.76], [8.54, 3.94, 11.89], [3.91, 6.59, 11.91], [6.3, 1.67, 11.89], [8.94, 8.68, 12.04], [1.24, 3.5, 11.82], [2.58, 5.07, 12.7], [7.54, 0.09, 12.69], [9.78, 2.54, 13.04], [0.34, 7.61, 13.03], [5.43, 7.64, 12.99], [4.77, 2.49, 13.04], [7.59, 5.09, 13.36], [2.55, 10.12, 13.35], [6.28, 3.51, 14.12], [3.87, 8.58, 14.12], [1.2, 1.57, 14.12], [8.95, 6.64, 14.12], [6.64, 9.04, 14.21], [8.58, 1.11, 14.21], [3.51, 3.96, 14.21], [1.57, 6.19, 14.21], [1.11, 8.95, 14.58], [6.19, 6.28, 14.58], [3.96, 1.2, 14.58], [9.04, 3.87, 14.58], [2.54, 2.54, 15.55], [2.54, 7.61, 15.55], [7.61, 7.61, 15.55], [7.61, 2.54, 15.55], [0.0, 5.42, 15.55], [5.08, 9.81, 15.55], [5.08, 4.73, 15.55], [0.0, 0.34, 15.55], [3.96, 6.28, 16.52], [9.04, 8.95, 16.52], [1.11, 3.87, 16.52], [6.19, 1.2, 16.52], [8.58, 6.19, 16.89], [6.64, 3.96, 16.89], [1.57, 1.11, 16.89], [3.51, 9.04, 16.89], [8.95, 1.57, 16.98], [1.2, 6.64, 16.98], [3.87, 3.51, 16.98], [6.28, 8.58, 16.98], [7.61, 0.0, 17.75], [2.54, 5.08, 17.75], [4.73, 7.61, 18.09], [5.42, 2.54, 18.09], [0.34, 2.54, 18.09], [9.81, 7.61, 18.09], [2.54, 0.0, 18.43], [7.61, 5.08, 18.43], [1.2, 8.58, 19.2], [8.95, 3.51, 19.2], [6.28, 6.64, 19.2], [3.87, 1.57, 19.2], [1.57, 3.96, 19.29], [3.51, 6.19, 19.29], [8.58, 9.04, 19.29], [6.64, 1.11, 19.29], [6.19, 3.87, 19.66], [1.11, 1.2, 19.66], [9.04, 6.28, 19.66], [3.96, 8.95, 19.66], [7.61, 7.61, 20.63], [7.61, 2.54, 20.63], [2.54, 2.54, 20.63], [2.54, 7.61, 20.63], [5.08, 0.34, 20.63], [0.0, 4.73, 20.63], [0.0, 9.81, 20.63], [5.08, 5.42, 20.63], [9.04, 1.2, 21.6], [3.96, 3.87, 21.6], [6.19, 8.95, 21.6], [1.11, 6.28, 21.6], [3.51, 1.11, 21.96], [1.57, 9.04, 21.96], [6.64, 6.19, 21.96], [8.58, 3.96, 21.96], [3.87, 6.64, 22.05], [6.28, 1.57, 22.05], [8.95, 8.58, 22.05], [1.2, 3.51, 22.05], [2.54, 5.09, 22.81], [7.62, 0.0, 22.78], [9.84, 2.51, 23.14], [0.32, 7.61, 23.18], [5.39, 7.64, 23.1], [4.74, 2.56, 23.15], [7.63, 5.08, 23.48], [2.48, 0.05, 23.47], [6.3, 3.54, 24.35], [3.83, 8.62, 24.23], [1.18, 1.57, 24.38], [8.96, 6.6, 24.44], [6.62, 9.07, 24.32], [8.65, 1.04, 24.34], [3.5, 4.0, 24.35], [1.57, 6.23, 24.43], [1.08, 8.95, 24.81], [6.16, 6.31, 24.64], [3.92, 1.23, 24.68], [9.09, 3.86, 24.75], [2.57, 2.56, 25.71], [2.58, 7.7, 25.69], [7.51, 7.62, 25.61], [7.67, 2.47, 25.57], [0.12, 5.31, 25.69], [5.01, 9.85, 25.58], [5.06, 4.84, 25.64], [-0.0, 0.3, 25.8], [3.82, 6.36, 26.66], [8.89, 8.82, 26.76], [1.31, 3.94, 26.84], [6.21, 1.24, 26.48], [6.52, 4.92, 27.27], [1.68, 1.14, 27.22], [3.48, 9.22, 27.16], [8.95, 1.61, 27.04], [0.04, 6.4, 27.51], [4.15, 3.33, 26.96], [5.97, 8.43, 26.89], [7.32, 9.96, 27.72], [3.14, 4.87, 28.05], [5.43, 2.17, 28.33], [0.26, 2.51, 28.29], [2.99, 2.36, 29.52], [8.26, 7.08, 43.57], [5.77, 9.09, 43.49], [4.7, 5.03, 43.19], [7.27, 4.52, 42.98], [6.95, 1.56, 42.57], [4.39, 0.96, 42.7], [5.76, 7.14, 41.96], [8.3, 8.92, 41.87], [4.72, 3.14, 41.44], [8.38, 5.9, 40.89], [7.3, 3.31, 40.74], [5.82, 10.07, 40.67], [3.4, 1.08, 39.91], [7.05, 7.86, 39.82], [5.94, 5.2, 39.69], [4.54, 7.97, 39.2], [6.03, 2.18, 38.72], [3.5, 4.01, 38.6], [4.74, 0.05, 37.98], [7.25, 9.57, 37.84], [7.25, 6.65, 37.59], [4.74, 6.03, 37.45], [3.5, 2.06, 36.82], [6.03, 3.9, 36.72], [4.55, 8.26, 36.21], [5.96, 0.87, 35.74], [7.06, 8.35, 35.57], [3.42, 5.0, 35.51], [5.85, 6.15, 34.74], [7.28, 2.8, 34.67], [8.38, 0.13, 34.5], [4.71, 2.9, 33.98], [8.3, 7.28, 33.53], [5.75, 9.1, 33.43], [4.5, 5.14, 32.77], [7.06, 4.53, 32.69], [7.05, 1.62, 32.36], [4.51, 0.96, 32.26], [5.73, 7.16, 31.64], [8.28, 8.98, 31.58], [4.65, 3.19, 30.93], [8.4, 5.97, 30.64], [7.25, 3.47, 30.35], [5.75, 10.0, 30.29], [2.89, 0.38, 28.73], [7.02, 7.78, 29.54], [6.08, 5.36, 29.04], [4.58, 7.99, 28.54], [3.18, 7.08, 43.57], [0.69, 9.09, 43.49], [9.78, 5.03, 43.19], [2.19, 4.52, 42.98], [1.87, 1.56, 42.57], [9.47, 0.96, 42.7], [0.68, 7.14, 41.96], [3.23, 8.92, 41.87], [9.79, 3.14, 41.44], [3.31, 5.9, 40.89], [2.22, 3.31, 40.74], [0.75, 10.07, 40.67], [8.48, 1.08, 39.91], [1.98, 7.86, 39.82], [0.86, 5.2, 39.69], [9.61, 7.97, 39.2], [0.95, 2.18, 38.72], [8.57, 4.01, 38.6], [9.82, 0.05, 37.98], [2.17, 9.57, 37.84], [2.17, 6.65, 37.59], [9.82, 6.03, 37.45], [8.58, 2.06, 36.82], [0.96, 3.9, 36.72], [9.62, 8.26, 36.21], [0.88, 0.87, 35.74], [1.98, 8.35, 35.57], [8.49, 5.0, 35.51], [0.77, 6.15, 34.74], [2.2, 2.8, 34.67], [3.31, 0.13, 34.5], [9.8, 2.91, 34.02], [3.23, 7.28, 33.53], [0.69, 9.09, 33.43], [9.6, 5.14, 32.81], [2.01, 4.49, 32.69], [2.01, 1.58, 32.35], [9.58, 0.99, 32.31], [0.73, 7.21, 31.64], [3.25, 9.01, 31.42], [9.75, 3.22, 30.99], [3.3, 6.03, 30.58], [2.06, 3.56, 30.33], [0.69, 9.98, 30.39], [8.31, 1.02, 29.97], [1.98, 7.95, 29.43], [0.64, 5.59, 29.29], [9.56, 8.01, 28.73]], "largest_force_eV_per_A": 0.069}, "notes_on_the_results": {"warnings": ["Alone, the slab of In₂O₃ has states deep in its gap, as a face that isn't fully reconstructed does. Its bare levels, the dipole and the work may therefore be far from a real surface's, and so may the line-up where the crystals hardly bond.", "The Fermi level has reached r²SCAN's own conduction band, whose carriers hold it back, so the barriers are less sure. The edges are read just behind the relaxed atoms.", "A negative barrier's size isn't reliable, since the edges were corrected after the charge had settled, and the k-mesh misses the band's extremum. It means that there is little or no barrier, and that the other is about the gap.", "The joined cell has rearranged, moving an atom of O in In₂O₃ by 2.1 Å and an atom of Nb in Nb₃Si by 1.2 Å, and another search could end elsewhere.", "The crystals have begun to react or mix, and the values include that. These atoms have lost at least half of their shortest bonds to their own crystal, and are bonded to the other: 2 O of In₂O₃ (from In to Nb) and 1 O of In₂O₃ (from In to Si).", "Alone, the slab of In₂O₃ has rearranged, moving an atom of O by 2.9 Å. Its bare levels are that slab's, and the work is measured against it.", "The method joins the film to the table's slab again only where under 0.5 J/m² of work is left, so this joined cell is the search's own, and may not be the lowest. A lower one would have a higher work, and could have another line-up and dipole.", "The comparison with measurements had each search's own bare slabs and joined cell, so it doesn't test a work that is found this way."]}, "run_times": ["structure search with the learned potential PET-MAD and D3 (256 atoms): 1,689 s on 16 vCPUs (Intel Xeon).", "r²SCAN+rVV10 potentials and edges of a bulk crystal in our DFT code (40 atoms): 42 s on 16 vCPUs (Intel Xeon).", "HSE06 band edges of a bulk crystal in our DFT code (40 atoms): 15 s on 60 vCPUs (AMD EPYC).", "r²SCAN+rVV10 relaxation of a slab in our DFT code, 7 runs (96 to 256 atoms): 178 to 2,637 s each on 16 vCPUs (AMD EPYC, Intel Xeon).", "r²SCAN+rVV10 single point of a slab in our DFT code, 3 runs (256 atoms): 482 to 935 s each on 60 vCPUs (AMD EPYC, Intel Xeon).", "r²SCAN+rVV10 single point of a slab in our DFT code, 4 runs (96 to 160 atoms): 189 to 324 s each on 16 vCPUs (Intel Xeon).", "r²SCAN+rVV10 single point of the table's slab in our DFT code (160 atoms): 214 s on 16 vCPUs (AMD EPYC).", "HSE06 band edges of In₂O₃, at listed points and over the zone, in our DFT code (40 atoms): 23 s on 16 vCPUs (Intel Xeon)."]}